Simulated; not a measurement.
{"formula": "Sr12Cu6In", "space_group": "Im-3", "property": "Bader charges", "method": {"name": "r²SCAN, with Bader's analysis of the density", "program": "our DFT code", "known_error": "In our tests on over 100 crystals, our DFT code's and VASP's mean charges of an element differed by 0.01 e in the median, and by about 0.3 e at most, in perchlorates, where our DFT code's match a calculation with all the electrons."}, "notes": ["A Bader charge is not an oxidation state: in a salt it's usually smaller, and in an alloy it also counts how the atoms share the space.", "Our own script averages the atoms' charges, and gives any maximum of the density on a bond between two like atoms of a non-metal or metalloid to those atoms.", "Electrons between the atoms, as in an electride, count as an atom's unless the density has a maximum there."], "structure": {"cell": {"a": 11.021}, "sites": [["Sr", "24g", 0, 0.1816, 0.3023], ["Cu", "12e", 0.1085, 0, 0.5], ["In", "2a", 0, 0, 0]], "relaxed_in": "r²SCAN", "starting_structure": "a guess, made by putting other elements into a known structure and scaling its cell"}, "values": {"mean_charges_e": {"Sr": 1.08, "Cu": -1.51, "In": -2.75}, "mean_basin_volumes_Å3": {"Sr": 27.7, "Cu": 39.0, "In": 77.3}, "electrons_outside_the_atoms_per_formula_unit": 1.15}, "ground_state": {"method": "r²SCAN", "program": "our DFT code", "energy_above_hull_meV_per_atom": 66, "magnetic_order": "none"}, "notes_on_the_results": {"notes": ["The density has maxima away from the nuclei, whose 1.15 electrons per formula unit belong to no atom.", "The basins leave out 4% of the cell, where the density is under 0.001 electrons per bohr³ or belongs to no atom."]}, "run_times": {"this_property": ["Our DFT code, r²SCAN single point with Bader charges (19 atoms, 6×6×6 k-mesh): 21 s on 16 vCPUs (Intel Xeon)."]}}